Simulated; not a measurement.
{"property": "segregation of a dopant, solute or vacancy to a planar fault", "host": "TaSi2", "host_structure": "C40", "fault": "stacking fault on (0 0 0 1), with a shift of 1/6[2 -1 -1 0]", "guest": "a vacancy of Ta", "series": ["Guests on sites of Ta at the stacking fault on (0 0 0 1), with a shift of 1/6[2 -1 -1 0] in C40 TaSi2"], "definition": "A segregation energy is that of the cell with the guest at a site, less that with it at the reference, 12.1 Å from the fault's middle. A negative one means that the fault binds the guest.", "method": "r²SCAN, with plane waves and PAW, in a fixed periodic cell of 144 sites, in which the faults lie 26 Å apart and the guest 9.6 Å from its images. The learned potential PET-MAD, which knows no charge, relaxed 15 starts, with the guest or its neighbours pushed off each site. r²SCAN relaxed every atom, from each ideal site, keeping each start's symmetry. The plane waves faded out smoothly about a cutoff of 330 eV, with Gaussian smearing of 0.2 eV, and energies are taken to zero width. It was relaxed on 3×3×1 k-points, and its energy is on 8×8×2. The DFT code's search for lower electronic states ran on each final structure, on the coarser mesh, and included magnetic ones. PBEsol and RPBE repeated the main sites as single points on r²SCAN's structures, at 300 and 300 eV. The structures were scaled by 0.998 for PBEsol and 1.011 for RPBE, which brings the pure host to that functional's own volume. There is no spin–orbit coupling, and no vibration or temperature. Neighbours are listed out to 3.11 Å, or to 1.22 times the nearest one's distance if that is more.", "known_errors": "These segregation energies haven't been checked against measurements. Wider or longer cells, or denser k-meshes, moved the energies of ten substitutional solutes in nonmagnetic elemental metals by 0.005 eV (5%) on average, and at most by 0.02. Larger cells weren't tried in compounds. A search with three times the starts and no symmetry changed one of 13 cases drawn at random, none of them an interstitial, by over 0.01 eV. That was Ni in TiN, by 0.06, which can leave its site in several directions. A metal's expansion is an estimate, corrected by the finer mesh's stress and a guessed stiffness, and can differ by 0.05 Å from its relaxed structure's.", "segregation_energy_on_the_site_nearest_the_fault's_middle_eV": {"r2SCAN": 0.684, "PBEsol": 0.604, "RPBE": 0.639}, "agreement": "The methods agree on the sign. They span 0.08, or 12% of their mean size.", "lowest_site_near_the_fault": {"height_ang": -3.3, "segregation_energy_eV": {"r2SCAN": 0.281, "PBEsol": 0.253, "RPBE": 0.267}}, "sites": [{"height_ang": 1.11, "segregation_energy_eV": {"r2SCAN": 0.684, "PBEsol": 0.604, "RPBE": 0.639}, "r2SCAN": {"without_the_guest": {"neighbours_ang": "4 Si at 2.636, 4 Si at 2.745, 2 Si at 2.783", "bader_charge_e": 0.92}, "neighbours_ang": "3 Si at 2.468, 1 Si at 2.471, 1 Si at 2.716, 3 Si at 2.723, 2 Si at 2.745", "segregation_on_the_coarser_mesh_eV": 0.635}}, {"height_ang": -1.16, "segregation_energy_eV": {"r2SCAN": 0.338, "PBEsol": 0.304, "RPBE": 0.335}, "r2SCAN": {"without_the_guest": {"neighbours_ang": "2 Si at 2.582, 2 Si at 2.677, 2 Si at 2.698, 2 Si at 2.718, 2 Si at 2.861", "bader_charge_e": 0.93}, "neighbours_ang": "2 Si at 2.409, 2 Si at 2.590, 2 Si at 2.654, 2 Si at 2.702, 2 Si at 2.849", "segregation_on_the_coarser_mesh_eV": 0.282}}, {"height_ang": -3.3, "segregation_energy_eV": {"r2SCAN": 0.281, "PBEsol": 0.253, "RPBE": 0.267}, "r2SCAN": {"without_the_guest": {"neighbours_ang": "2 Si at 2.615, 2 Si at 2.623, 4 Si at 2.713, 2 Si at 2.849", "bader_charge_e": 0.95}, "neighbours_ang": "2 Si at 2.460, 2 Si at 2.471, 2 Si at 2.645, 1 Si at 2.666, 1 Si at 2.671, 2 Si at 2.819", "segregation_on_the_coarser_mesh_eV": 0.248}}, {"height_ang": -12.06, "segregation_energy_eV": {"r2SCAN": -0.006}, "r2SCAN": {"without_the_guest": {"neighbours_ang": "4 Si at 2.604, 4 Si at 2.724, 2 Si at 2.825", "bader_charge_e": 0.94}, "neighbours_ang": "4 Si at 2.451, 4 Si at 2.639, 2 Si at 2.795", "segregation_on_the_coarser_mesh_eV": -0.029}}, {"height_ang": 12.11, "role": "the reference", "stands_at_eV": 0.0, "r2SCAN": {"without_the_guest": {"neighbours_ang": "4 Si at 2.604, 4 Si at 2.724, 2 Si at 2.825", "bader_charge_e": 0.94}, "neighbours_ang": "4 Si at 2.453, 4 Si at 2.638, 2 Si at 2.795"}}], "relaxation_volume_at_the_reference_from_the_cell's_pressure_r2SCAN_ang3": -4.3, "clean_fault_r2SCAN": {"energy_mJ_per_m2": 368, "expansion_along_the_normal_ang": 0.12, "volume_for_each_site_ang3": 14.46}, "perfect_crystal_r2SCAN": {"space_group": "P6_222 (180)", "unstrained_cell_to_which_the_indices_refer": {"a_ang": 4.776, "b_ang": 4.776, "c_ang": 6.558, "alpha": 90.0, "beta": 90.0, "gamma": 120.0}, "bulk_modulus_at_fixed_shape_and_sites_GPa": 196}, "structures_r2SCAN": {"about": "The atoms are those nearest the guest, in Å from it, with z along the fault's normal.", "cell_ang": [[9.552, 0.0, 0.0], [-4.776, 8.273, 0.0], [-1.194, 2.068, 26.35]], "at_a_height_of_1.11_ang": ["Si 1.108 -0.671 -2.099", "Si -1.107 0.669 -2.100", "Si 1.098 -0.658 2.113", "Si -1.096 0.658 2.114", "Si -2.345 1.370 0.016", "Si 2.349 -1.374 0.017", "Si -2.367 -1.345 0.012", "Si 2.371 1.343 0.011", "Si -0.005 2.745 0.016", "Si 0.006 -2.746 0.015", "Ta 1.213 2.074 -2.275", "Ta -1.213 -2.077 -2.276", "Ta -1.203 -2.071 2.290", "Ta 1.205 2.071 2.290", "Si -1.199 3.316 -2.212", "Si 1.201 -3.318 -2.212", "Si 1.219 -3.362 2.234", "Si -1.218 3.362 2.235", "Si -3.584 -0.792 -2.214", "Si 3.586 0.790 -2.214", "Si -3.599 -0.763 2.234", "Si 3.602 0.764 2.234", "Si 0.010 -1.290 -4.403", "Si -0.011 1.289 -4.403", "Si -0.081 1.391 4.415", "Si 0.082 -1.392 4.415", "Ta -3.570 2.046 -2.267", "Ta 3.571 -2.049 -2.266", "Ta -3.571 2.056 2.282", "Ta 3.574 -2.056 2.282"], "at_the_reference": ["Si -0.003 1.272 2.095", "Si 0.001 -1.273 2.094", "Si -1.103 -0.637 -2.097", "Si 1.104 0.636 -2.097", "Si 0.072 2.637 -0.013", "Si 2.248 1.381 0.012", "Si -0.072 -2.637 -0.013", "Si -2.248 -1.381 0.012", "Si 2.419 -1.397 -0.001", "Si -2.420 1.397 -0.001", "Ta -2.405 0.004 2.210", "Ta -1.206 2.081 -2.210", "Ta 2.405 -0.004 2.211", "Ta 1.206 -2.082 -2.209", "Si 2.341 2.723 2.190", "Si -2.342 -2.725 2.190", "Si 1.189 3.389 -2.192", "Si -1.189 -3.390 -2.191", "Si -2.443 2.713 2.179", "Si 2.442 -2.714 2.178", "Si -3.572 0.758 -2.181", "Si 3.572 -0.758 -2.181", "Si -1.180 -0.764 4.360", "Si 1.180 0.765 4.360", "Si 0.069 1.406 -4.365", "Si -0.068 -1.408 -4.366", "Ta 3.562 2.050 -2.171", "Ta -3.562 -2.050 -2.171", "Ta -0.006 4.110 2.172"]}, "run_times": ["r²SCAN relaxation of the perfect crystal, in the DFT code (9 atoms): 55 s on 8 vCPUs (AMD EPYC).", "a search of a boundary's structures on the learned potential PET-MAD (36 atoms): 29 s on 16 vCPUs (AMD EPYC).", "r²SCAN relaxation of a fault, with single points of it and of the perfect crystal, in the DFT code (36 atoms): 494 s on 16 vCPUs (AMD EPYC).", "a search of a guest's sites and forms on the learned potential PET-MAD (144 atoms): 47 s on 16 vCPUs (AMD EPYC).", "r²SCAN runs of the wide cell without a guest, in the DFT code, 2 runs (144 atoms): 496 to 1,024 s each on 16 vCPUs (AMD EPYC 9755, Intel Xeon).", "r²SCAN relaxation and single point of a guest at one site, in the DFT code, 5 runs (143 atoms): 1,033 to 2,662 s each on 16 vCPUs (AMD EPYC, AMD EPYC 9755, Intel Xeon).", "PBEsol search for the perfect crystal's volume, in the DFT code (9 atoms): 19 s on 8 vCPUs (AMD EPYC).", "PBEsol single points on r²SCAN's structures, in the DFT code, 4 runs (143 atoms): 646 to 1,325 s each on 16 vCPUs (Intel Xeon, Intel Xeon 6975P-C).", "RPBE search for the perfect crystal's volume, in the DFT code (9 atoms): 19 s on 8 vCPUs (AMD EPYC).", "RPBE single points on r²SCAN's structures, in the DFT code, 4 runs (143 atoms): 691 to 1,676 s each on 16 vCPUs (AMD EPYC 9755, Intel Xeon, Intel Xeon 6975P-C)."]}